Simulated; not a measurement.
{"material": "Pa-3 MgSe₂(110) on P-3m1 PtS₂(0001)", "family": "junctions of semiconductors and insulators", "design": {"substrate": "PtS2", "film": "MgSe2", "fit": 1}, "method": "One abrupt interface between two stoichiometric slabs in vacuum, at 0 K, with the film strained to the substrate. Indices are on the axes of each space group's standard setting. Each crystal was relaxed beforehand in r²SCAN+rVV10 in VASP. The learned potential PET-MAD ranked its faces and endings, and with D3 chose the arrangement, and but for magnetic metals and some other magnets set the film's thinning and inner displacements and each slab's far face, which DFT holds as they are. r²SCAN+rVV10 in our DFT code (PAW, 480 eV, dipole correction) relaxed up to 6 Å on each side of the interface, and the same atoms of each slab alone, for up to three pairs of endings. The values are those of the pair with the highest work of separation less the cost of its two cuts, which is the potential's less what the bare slabs gain in DFT. Band edges are those of the unstrained bulk crystals in HSE06, plus any spin–orbit shift from r²SCAN in VASP, lined up by the atoms' potentials in each slab's middle, and followed to the interface along any field there.", "check_against_measurements": {"summary": "The valence offsets were compared with published measurements on 103 pairs, whatever face was measured, and the conduction offsets on 40, many of them derived from measured gaps. They were 0.91 and 0.93 eV off (root mean square). Half of the valence offsets were within 0.38 eV, but 19 missed by over 1 eV, and the worst by 3.9 eV. Sorted afterwards, those with a face that is said to be made neutral by a partly filled plane, or with a warning of a field, did no better than predicting no change, and those with a gap of over 6 eV were about 1.2 eV off. The work and the dipole are unchecked. About a fifth of the library was added after this comparison: most of its magnets, ordered alloys and semimetals, every crystal of over 24 atoms, and those with Pr, Nd or a noble gas.", "properties": {"valence offset": {"bar": "missed, with a mean error in a change of 0.92 eV, against a bar of 0.35 and 1.76 for predicting no change", "least_change_taken_as_resolved": "0.95 eV"}, "conduction offset": {"bar": "missed, with a mean error in a change of 0.70 eV, against a bar of 0.35 and 1.42 for predicting no change", "least_change_taken_as_resolved": "0.95 eV"}}}, "warnings": ["Nothing tests how far the two crystals would react in time, or whether this interface could be grown. Other faces, endings or oxygen contents can give very different values."], "substrate": {"formula": "PtS2", "space_group": "P-3m1", "lattice_lengths_A": [3.556, 3.556, 5.094], "face": "(0001)", "cells_in_the_ending": 1, "outer_planes_before_relaxing": "S, Pt at 1.2 Å, S at 2.5 Å", "on_the_relaxed_bare_face": "each element's outermost atom lies at a depth of 0.0 Å for S and 1.2 Å for Pt", "hse06_gap_eV": 1.2, "r2scan_rvv10_gap_without_spin_orbit_coupling_eV": 0.73, "spin_orbit_coupling_included": true, "bare_ionisation_energy_eV": 5.98, "bare_electron_affinity_eV": 4.78}, "film": {"formula": "MgSe2", "space_group": "Pa-3", "lattice_lengths_A": [6.441, 6.441, 6.441], "face": "(110)", "cells_in_the_ending": 1, "outer_planes_before_relaxing": "Se, Mg₂Se₂ at 1.0 Å, Se at 1.9 Å, Se at 2.3 Å", "on_the_relaxed_bare_face": "each element's outermost atom lies at a depth of 0.0 Å for Se and 1.4 Å for Mg", "note": "The lattice lengths are the unstrained crystal's, and the bare levels the strained film's.", "hse06_gap_eV": 2.67, "r2scan_rvv10_gap_without_spin_orbit_coupling_eV": 2.09, "spin_orbit_coupling_included": true, "bare_ionisation_energy_eV": 6.2, "bare_electron_affinity_eV": 3.54}, "fit": "2 cells of MgSe₂(110) on 11 of PtS₂(0001), with [1-10] along [5-4-10], in 120.5 Å² and 261 atoms; the film is strained by +4.6% and −1.9% in the plane and −0.6% along its normal", "values": {"valence_offset_eV": -0.28, "conduction_offset_eV": 1.18, "work_of_separation_J_per_m2": 0.3, "shortest_distance_across_A": 2.58, "interface_dipole_eV": -0.06, "alignment": "straddling (type I), with the lower conduction edge in PtS₂ and the higher valence edge in PtS₂"}, "standard_errors": {}, "definitions": {"valence_offset_eV": "The film's valence edge less the substrate's.", "conduction_offset_eV": "The film's conduction edge less the substrate's.", "work_of_separation_J_per_m2": "The energy to part the interface into two relaxed slabs, with the film still strained.", "shortest_distance_across_A": "The shortest distance between an atom of the substrate and one of the film.", "interface_dipole_eV": "How far joining raises the film's levels against the substrate's, from where a common vacuum level puts them."}, "search": ["the learned potential PET-MAD, with D3's dispersion, relaxed 32 placings, and has a work of separation of 0.31 J/m² for this one", "PtS₂ ends, before relaxing and in one cell of its face, in S, Pt at 1.2 Å, S at 2.5 Å", "MgSe₂ ends, before relaxing and in one cell of its face, in Se, Mg₂Se₂ at 1.0 Å, Se at 1.9 Å, Se at 2.3 Å"], "other_endings": [], "bonding": "shortest distance across 2.58 Å (Se–S, the film's atom first); contacts within 1.17 times their covalent radii and 0.7 Å of both atoms' shortest: Se–S 0.8 per nm² at 2.58 Å", "structure": {"cell_A": [[-1.778, 9.239, 0.0], [-12.446, -3.08, 0.0], [0.0, 0.0, 56.0]], "symbols": "S Pt S S Pt S S Pt S S Pt S S Pt S S Pt S S Pt S S Pt S S Pt S S Pt S S Pt S S Pt S S Pt S S Pt S S Pt S S Pt S S Pt S S Pt S S Pt S S Pt S S Pt S S Pt S S Pt S S Pt S S Pt S S Pt S S Pt S S Pt S S Pt S S Pt S S Pt S S Pt S S Pt S S Pt S S Pt S S Pt S S Pt S S Pt S S Pt S S Pt S S Pt S S Pt S S Pt S S Pt S S Pt S S Pt S S Pt S S Pt S S Pt S S Pt S S Pt S S Pt S S Pt S S Pt S S Pt S Se Mg Mg Se Se Se Se Mg Mg Se Se Se Se Mg Mg Se Se Se Se Mg Mg Se Se Se Se Mg Mg Se Se Se Se Mg Mg Se Se Se Se Mg Mg Se Se Se Se Mg Mg Se Se Se Se Mg Mg Se Se Se Se Mg Mg Se Se Se Se Mg Mg Se Se Se Se Mg Mg Se Se Se Se Mg Mg Se Se Se Se Mg Mg Se Se Se Se Mg Mg Se Se Se Se Mg Mg Se Se Se", "substrate_atoms": 165, "positions_from_the_learned_potential_A": [[-8.89, 1.02, 6.56], [-10.67, -0.01, 7.8], [-10.67, 2.05, 9.01], [-8.89, 1.03, 11.64], [-10.67, 0.0, 12.87], [-10.67, 2.05, 14.09], [-8.89, 1.03, 16.74], [-10.67, 0.0, 17.96], [-10.67, 2.05, 19.19], [-8.89, 1.03, 21.83], [-10.67, 0.0, 23.06], [-10.67, 2.05, 24.28], [-8.93, 1.0, 26.96], [-10.66, 0.0, 28.24], [-10.65, 2.08, 29.43], [-10.67, 4.1, 6.56], [-12.45, 3.07, 7.8], [-12.45, 5.13, 9.01], [-10.67, 4.11, 11.64], [-12.45, 3.08, 12.87], [-12.45, 5.13, 14.09], [-10.67, 4.11, 16.74], [-12.45, 3.08, 17.96], [-12.45, 5.13, 19.19], [-10.67, 4.11, 21.83], [-12.45, 3.08, 23.06], [-12.45, 5.13, 24.28], [-10.67, 4.1, 26.94], [-12.43, 3.1, 28.19], [-12.43, 5.15, 29.45], [-5.34, 1.02, 6.56], [-7.12, -0.01, 7.8], [-7.12, 2.05, 9.01], [-5.33, 1.03, 11.64], [-7.11, 0.0, 12.87], [-7.11, 2.05, 14.09], [-5.33, 1.03, 16.74], [-7.11, 0.0, 17.96], [-7.11, 2.05, 19.19], [-5.33, 1.03, 21.83], [-7.11, 0.0, 23.06], [-7.11, 2.05, 24.28], [-5.33, 1.02, 26.9], [-7.11, -0.01, 28.14], [-7.09, 2.05, 29.37], [-7.12, 4.1, 6.56], [-8.89, 3.07, 7.8], [-8.89, 5.13, 9.01], [-7.11, 4.11, 11.64], [-8.89, 3.08, 12.87], [-8.89, 5.13, 14.09], [-7.11, 4.11, 16.74], [-8.89, 3.08, 17.96], [-8.89, 5.13, 19.19], [-7.11, 4.11, 21.83], [-8.89, 3.08, 23.06], [-8.89, 5.13, 24.28], [-7.12, 4.09, 26.88], [-8.88, 3.06, 28.13], [-8.84, 5.13, 29.3], [-8.89, 7.18, 6.56], [-10.67, 6.15, 7.8], [-8.89, -1.03, 9.01], [-8.89, 7.19, 11.64], [-10.67, 6.16, 12.87], [-8.89, -1.03, 14.09], [-8.89, 7.19, 16.74], [-10.67, 6.16, 17.96], [-8.89, -1.03, 19.19], [-8.89, 7.19, 21.83], [-10.67, 6.16, 23.06], [-8.89, -1.03, 24.28], [-8.91, 7.19, 26.91], [-10.66, 6.16, 28.16], [-8.85, -1.04, 29.4], [-1.78, 1.02, 6.56], [-3.56, -0.01, 7.8], [-3.56, 2.05, 9.01], [-1.78, 1.03, 11.64], [-3.56, 0.0, 12.87], [-3.56, 2.05, 14.09], [-1.78, 1.03, 16.74], [-3.56, 0.0, 17.96], [-3.56, 2.05, 19.19], [-1.78, 1.03, 21.83], [-3.56, 0.0, 23.06], [-3.56, 2.05, 24.28], [-1.75, 1.04, 26.98], [-3.55, -0.0, 28.13], [-3.6, 2.04, 29.35], [-3.56, 4.1, 6.56], [-5.34, 3.07, 7.8], [-5.34, 5.13, 9.01], [-3.56, 4.11, 11.64], [-5.33, 3.08, 12.87], [-5.33, 5.13, 14.09], [-3.56, 4.11, 16.74], [-5.33, 3.08, 17.96], [-5.33, 5.13, 19.19], [-3.56, 4.11, 21.83], [-5.33, 3.08, 23.06], [-5.33, 5.13, 24.28], [-3.52, 4.1, 26.93], [-5.33, 3.08, 28.11], [-5.35, 5.14, 29.33], [-5.34, 7.18, 6.56], [-7.12, 6.15, 7.8], [-5.34, -1.03, 9.01], [-5.33, 7.19, 11.64], [-7.11, 6.16, 12.87], [-5.33, -1.03, 14.09], [-5.33, 7.19, 16.74], [-7.11, 6.16, 17.96], [-5.33, -1.03, 19.19], [-5.33, 7.19, 21.83], [-7.11, 6.16, 23.06], [-5.33, -1.03, 24.28], [-5.29, 7.19, 26.89], [-7.09, 6.16, 28.08], [-5.33, -1.04, 29.35], [-10.67, -2.06, 6.56], [-1.78, 9.23, 7.8], [-12.45, -1.03, 9.01], [-10.67, -2.05, 11.64], [0.0, 0.0, 12.87], [-12.45, -1.03, 14.09], [-10.67, -2.05, 16.74], [0.0, 0.0, 17.96], [-12.45, -1.03, 19.19], [-10.67, -2.05, 21.83], [0.0, 0.0, 23.06], [-12.45, -1.03, 24.28], [-10.68, -2.04, 27.0], [-0.0, 0.0, 28.23], [-12.48, -1.01, 29.51], [-12.45, 1.02, 6.56], [-1.78, 3.07, 7.8], [-1.78, 5.13, 9.01], [-12.45, 1.03, 11.64], [-1.78, 3.08, 12.87], [-1.78, 5.13, 14.09], [-12.45, 1.03, 16.74], [-1.78, 3.08, 17.96], [-1.78, 5.13, 19.19], [-12.45, 1.03, 21.83], [-1.78, 3.08, 23.06], [-1.78, 5.13, 24.28], [-12.43, 1.03, 27.01], [-1.79, 3.08, 28.21], [-1.78, 5.17, 29.39], [-1.78, 7.18, 6.56], [-3.56, 6.15, 7.8], [-3.56, 8.21, 9.01], [-1.78, 7.19, 11.64], [-3.56, 6.16, 12.87], [-3.56, 8.21, 14.09], [-1.78, 7.19, 16.74], [-3.56, 6.16, 17.96], [-3.56, 8.21, 19.19], [-1.78, 7.19, 21.83], [-3.56, 6.16, 23.06], [-3.56, 8.21, 24.28], [-1.76, 7.23, 26.97], [-3.55, 6.17, 28.14], [-3.59, 8.2, 29.41], [-12.17, 1.28, 49.44], [-11.06, 6.72, 47.97], [-10.05, 1.96, 48.12], [-13.13, 5.11, 48.45], [-7.04, -1.15, 48.39], [-7.48, 2.68, 47.6], [-10.34, -0.35, 47.05], [-7.32, 5.1, 46.25], [-6.59, 0.4, 46.18], [-9.94, 5.37, 46.08], [-10.93, 3.2, 46.03], [-8.95, -0.23, 45.08], [-13.39, 5.95, 44.87], [-10.03, 1.97, 43.86], [-10.92, 6.59, 43.85], [-12.25, 0.41, 43.86], [-7.8, 3.53, 43.86], [-8.47, 7.23, 42.88], [-11.13, 4.15, 42.57], [-6.47, 0.43, 41.6], [-7.36, 5.05, 41.6], [-9.12, 0.77, 41.59], [-10.04, -1.44, 41.6], [-9.81, 4.41, 40.61], [-12.47, 1.33, 40.31], [-10.92, 6.59, 39.33], [-10.03, 1.97, 39.33], [-13.14, 5.03, 39.34], [-6.91, -1.08, 39.33], [-7.58, 2.61, 38.35], [-10.25, -0.47, 38.05], [-7.37, 5.06, 37.13], [-6.49, 0.42, 37.09], [-10.04, 5.38, 37.05], [-10.92, 3.15, 37.08], [-8.93, -0.23, 36.07], [-13.44, 5.96, 35.81], [-10.02, 1.9, 34.7], [-11.04, 6.55, 34.76], [-12.27, 0.4, 34.72], [-7.83, 3.48, 34.94], [-8.52, 7.13, 33.88], [-11.11, 4.07, 33.55], [-6.48, 0.3, 32.85], [-7.38, 5.04, 32.88], [-9.08, 0.73, 32.45], [-10.13, -1.42, 32.57], [-9.65, 4.63, 31.65], [-5.95, 2.82, 49.44], [-4.84, 8.26, 47.97], [-3.82, 3.5, 48.12], [-6.9, 6.65, 48.45], [-0.82, 0.39, 48.39], [-1.26, 4.22, 47.6], [-4.12, 1.19, 47.05], [-13.55, 3.56, 46.25], [-12.82, -1.14, 46.18], [-3.72, 6.91, 46.08], [-4.7, 4.74, 46.03], [-2.73, 1.31, 45.08], [-7.16, 7.49, 44.87], [-3.8, 3.51, 43.86], [-4.69, 8.13, 43.85], [-6.03, 1.95, 43.86], [-1.58, 5.07, 43.86], [-2.24, 8.77, 42.88], [-4.91, 5.69, 42.57], [-12.69, -1.11, 41.6], [-13.58, 3.51, 41.6], [-2.9, 2.31, 41.59], [-3.81, 0.1, 41.6], [-3.58, 5.95, 40.61], [-6.25, 2.87, 40.31], [-4.69, 8.13, 39.33], [-3.8, 3.51, 39.33], [-6.92, 6.57, 39.34], [-0.69, 0.46, 39.33], [-1.36, 4.15, 38.35], [-4.02, 1.07, 38.05], [-13.58, 3.52, 37.16], [-12.72, -1.1, 37.05], [-3.82, 6.92, 37.03], [-4.72, 4.7, 37.09], [-2.73, 1.31, 36.06], [-7.16, 7.49, 35.83], [-3.81, 3.5, 34.77], [-4.79, 8.12, 34.7], [-6.02, 1.95, 34.84], [-1.6, 5.04, 35.06], [-2.3, 8.8, 33.81], [-4.85, 5.63, 33.45], [-12.77, -1.12, 32.57], [-13.62, 3.52, 33.02], [-2.96, 2.34, 32.52], [-3.86, 0.09, 32.49], [-3.12, 5.49, 31.72]], "relaxed_positions_A": [[-8.89, 1.02, 6.56], [-10.67, -0.01, 7.8], [-10.67, 2.05, 9.01], [-8.89, 1.03, 11.64], [-10.67, 0.0, 12.87], [-10.67, 2.05, 14.09], [-8.89, 1.03, 16.74], [-10.67, 0.0, 17.96], [-10.67, 2.05, 19.19], [-8.89, 1.03, 21.83], [-10.67, 0.0, 23.06], [-10.67, 2.05, 24.28], [-8.92, 1.0, 26.95], [-10.66, 0.0, 28.22], [-10.65, 2.07, 29.42], [-10.67, 4.1, 6.56], [-12.45, 3.07, 7.8], [-12.45, 5.13, 9.01], [-10.67, 4.11, 11.64], [-12.45, 3.08, 12.87], [-12.45, 5.13, 14.09], [-10.67, 4.11, 16.74], [-12.45, 3.08, 17.96], [-12.45, 5.13, 19.19], [-10.67, 4.11, 21.83], [-12.45, 3.08, 23.06], [-12.45, 5.13, 24.28], [-10.66, 4.11, 26.93], [-12.42, 3.09, 28.17], [-12.43, 5.14, 29.43], [-5.34, 1.02, 6.56], [-7.12, -0.01, 7.8], [-7.12, 2.05, 9.01], [-5.33, 1.03, 11.64], [-7.11, 0.0, 12.87], [-7.11, 2.05, 14.09], [-5.33, 1.03, 16.74], [-7.11, 0.0, 17.96], [-7.11, 2.05, 19.19], [-5.33, 1.03, 21.83], [-7.11, 0.0, 23.06], [-7.11, 2.05, 24.28], [-5.32, 1.03, 26.88], [-7.11, -0.01, 28.11], [-7.08, 2.05, 29.36], [-7.12, 4.1, 6.56], [-8.89, 3.07, 7.8], [-8.89, 5.13, 9.01], [-7.11, 4.11, 11.64], [-8.89, 3.08, 12.87], [-8.89, 5.13, 14.09], [-7.11, 4.11, 16.74], [-8.89, 3.08, 17.96], [-8.89, 5.13, 19.19], [-7.11, 4.11, 21.83], [-8.89, 3.08, 23.06], [-8.89, 5.13, 24.28], [-7.12, 4.09, 26.86], [-8.88, 3.08, 28.13], [-8.82, 5.15, 29.29], [-8.89, 7.18, 6.56], [-10.67, 6.15, 7.8], [-8.89, -1.03, 9.01], [-8.89, 7.19, 11.64], [-10.67, 6.16, 12.87], [-8.89, -1.03, 14.09], [-8.89, 7.19, 16.74], [-10.67, 6.16, 17.96], [-8.89, -1.03, 19.19], [-8.89, 7.19, 21.83], [-10.67, 6.16, 23.06], [-8.89, -1.03, 24.28], [-8.92, 7.2, 26.88], [-10.65, 6.17, 28.16], [-8.84, -1.03, 29.4], [-1.78, 1.02, 6.56], [-3.56, -0.01, 7.8], [-3.56, 2.05, 9.01], [-1.78, 1.03, 11.64], [-3.56, 0.0, 12.87], [-3.56, 2.05, 14.09], [-1.78, 1.03, 16.74], [-3.56, 0.0, 17.96], [-3.56, 2.05, 19.19], [-1.78, 1.03, 21.83], [-3.56, 0.0, 23.06], [-3.56, 2.05, 24.28], [-1.75, 1.04, 26.95], [-3.55, 0.01, 28.11], [-3.59, 2.05, 29.35], [-3.56, 4.1, 6.56], [-5.34, 3.07, 7.8], [-5.34, 5.13, 9.01], [-3.56, 4.11, 11.64], [-5.33, 3.08, 12.87], [-5.33, 5.13, 14.09], [-3.56, 4.11, 16.74], [-5.33, 3.08, 17.96], [-5.33, 5.13, 19.19], [-3.56, 4.11, 21.83], [-5.33, 3.08, 23.06], [-5.33, 5.13, 24.28], [-3.52, 4.11, 26.91], [-5.33, 3.08, 28.09], [-5.36, 5.14, 29.31], [-5.34, 7.18, 6.56], [-7.12, 6.15, 7.8], [-5.34, -1.03, 9.01], [-5.33, 7.19, 11.64], [-7.11, 6.16, 12.87], [-5.33, -1.03, 14.09], [-5.33, 7.19, 16.74], [-7.11, 6.16, 17.96], [-5.33, -1.03, 19.19], [-5.33, 7.19, 21.83], [-7.11, 6.16, 23.06], [-5.33, -1.03, 24.28], [-5.28, 7.2, 26.87], [-7.09, 6.16, 28.04], [-5.33, -1.05, 29.32], [-10.67, -2.06, 6.56], [-1.78, 9.23, 7.8], [-12.45, -1.03, 9.01], [-10.67, -2.05, 11.64], [0.0, 0.0, 12.87], [-12.45, -1.03, 14.09], [-10.67, -2.05, 16.74], [0.0, 0.0, 17.96], [-12.45, -1.03, 19.19], [-10.67, -2.05, 21.83], [0.0, 0.0, 23.06], [-12.45, -1.03, 24.28], [-10.67, -2.04, 26.98], [0.0, 0.0, 28.19], [-12.47, -1.02, 29.47], [-12.45, 1.02, 6.56], [-1.78, 3.07, 7.8], [-1.78, 5.13, 9.01], [-12.45, 1.03, 11.64], [-1.78, 3.08, 12.87], [-1.78, 5.13, 14.09], [-12.45, 1.03, 16.74], [-1.78, 3.08, 17.96], [-1.78, 5.13, 19.19], [-12.45, 1.03, 21.83], [-1.78, 3.08, 23.06], [-1.78, 5.13, 24.28], [-12.43, 1.02, 26.98], [-1.78, 3.08, 28.18], [-1.77, 5.16, 29.38], [-1.78, 7.18, 6.56], [-3.56, 6.15, 7.8], [-3.56, 8.21, 9.01], [-1.78, 7.19, 11.64], [-3.56, 6.16, 12.87], [-3.56, 8.21, 14.09], [-1.78, 7.19, 16.74], [-3.56, 6.16, 17.96], [-3.56, 8.21, 19.19], [-1.78, 7.19, 21.83], [-3.56, 6.16, 23.06], [-3.56, 8.21, 24.28], [-1.76, 7.22, 26.95], [-3.54, 6.17, 28.12], [-3.57, 8.21, 29.39], [-12.18, 1.27, 49.49], [-11.08, 6.71, 48.02], [-10.06, 1.95, 48.16], [-13.14, 5.11, 48.5], [-7.06, -1.16, 48.44], [-7.5, 2.67, 47.65], [-10.36, -0.36, 47.09], [-7.34, 5.09, 46.3], [-6.6, 0.39, 46.23], [-9.96, 5.36, 46.13], [-10.94, 3.19, 46.08], [-8.97, -0.23, 45.12], [-13.4, 5.94, 44.91], [-10.04, 1.96, 43.9], [-10.93, 6.58, 43.9], [-12.27, 0.4, 43.91], [-7.82, 3.53, 43.91], [-8.48, 7.22, 42.93], [-11.15, 4.14, 42.62], [-6.48, 0.42, 41.64], [-7.37, 5.04, 41.64], [-9.14, 0.76, 41.64], [-10.05, -1.45, 41.64], [-9.82, 4.4, 40.66], [-12.48, 1.32, 40.36], [-10.93, 6.58, 39.38], [-10.04, 1.96, 39.37], [-13.16, 5.02, 39.38], [-6.93, -1.09, 39.38], [-7.59, 2.6, 38.4], [-10.26, -0.48, 38.09], [-7.38, 5.05, 37.16], [-6.5, 0.42, 37.14], [-10.06, 5.37, 37.08], [-10.93, 3.15, 37.1], [-8.95, -0.24, 36.11], [-13.44, 5.95, 35.84], [-10.01, 1.9, 34.74], [-11.05, 6.55, 34.78], [-12.27, 0.43, 34.85], [-7.83, 3.49, 34.94], [-8.52, 7.13, 33.89], [-11.12, 4.07, 33.56], [-6.49, 0.3, 32.91], [-7.39, 5.02, 32.88], [-9.1, 0.72, 32.45], [-10.13, -1.44, 32.52], [-9.68, 4.58, 31.65], [-5.96, 2.81, 49.49], [-4.85, 8.25, 48.02], [-3.84, 3.49, 48.16], [-6.92, 6.65, 48.5], [-0.83, 0.38, 48.44], [-1.27, 4.21, 47.65], [-4.13, 1.18, 47.09], [-13.56, 3.55, 46.3], [-12.83, -1.15, 46.23], [-3.73, 6.9, 46.13], [-4.72, 4.73, 46.08], [-2.74, 1.31, 45.12], [-7.18, 7.48, 44.91], [-3.82, 3.5, 43.9], [-4.7, 8.12, 43.9], [-6.04, 1.94, 43.91], [-1.59, 5.07, 43.91], [-2.26, 8.76, 42.93], [-4.92, 5.68, 42.62], [-12.7, -1.12, 41.64], [-13.6, 3.5, 41.64], [-2.91, 2.3, 41.64], [-3.83, 0.09, 41.64], [-3.6, 5.94, 40.66], [-6.26, 2.86, 40.36], [-4.71, 8.12, 39.38], [-3.82, 3.5, 39.37], [-6.93, 6.56, 39.38], [-0.7, 0.45, 39.38], [-1.37, 4.14, 38.4], [-4.04, 1.06, 38.09], [-13.59, 3.52, 37.2], [-12.73, -1.12, 37.12], [-3.84, 6.92, 37.06], [-4.73, 4.7, 37.11], [-2.74, 1.31, 36.11], [-7.18, 7.48, 35.84], [-3.81, 3.49, 34.8], [-4.82, 8.12, 34.74], [-6.02, 1.95, 34.88], [-1.61, 5.05, 35.07], [-2.31, 8.76, 33.86], [-4.86, 5.62, 33.46], [-12.77, -1.13, 32.81], [-13.62, 3.5, 33.0], [-2.94, 2.33, 32.53], [-3.86, 0.08, 32.49], [-3.15, 5.51, 31.73]], "largest_force_eV_per_A": 0.053}, "run_times": ["structure search with the learned potential PET-MAD and D3 (261 atoms): 581 s on 16 vCPUs (AMD EPYC).", "r²SCAN+rVV10 potentials and edges of a bulk crystal in our DFT code, 2 runs (3 to 12 atoms): 4 to 12 s each on 16 vCPUs (AMD EPYC, Intel Xeon).", "HSE06 band edges of a bulk crystal in our DFT code, 2 runs (3 to 12 atoms): 6 to 14 s each on 16 vCPUs (AMD EPYC, Intel Xeon).", "r²SCAN+rVV10 relaxation of a slab in our DFT code, 3 runs (96 to 261 atoms): 152 to 1,213 s each on 16 vCPUs (Intel Xeon).", "r²SCAN+rVV10 single point of a slab in our DFT code, 3 runs (96 to 261 atoms): 87 to 450 s each on 16 vCPUs (Intel Xeon)."]}